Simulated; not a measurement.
{"formula": "Al2(Se2O5)(SeO3)2", "space_group": "Pc", "property": "Bader charges", "method": {"name": "r²SCAN, with Bader's analysis of the density", "program": "our DFT code", "known_error": "In our tests on over 100 crystals, our DFT code's and VASP's mean charges of an element differed by 0.01 e in the median, and by about 0.3 e at most, in perchlorates, where our DFT code's match a calculation with all the electrons."}, "notes": ["Sites are numbered by element in the order of the structure's list, and are given only where an element's atoms differ by 0.05 e or more.", "A Bader charge is not an oxidation state: in a salt it's usually smaller, and in an alloy it also counts how the atoms share the space.", "Our own script averages the atoms' charges, and gives any maximum of the density on a bond between two like atoms of a non-metal or metalloid to those atoms.", "The remaining notes are on the crystal's structure and ground state.", "The gap in r²SCAN is typically 20 to 30% too narrow, by our tests."], "values": {"mean_charges_e": {"Al": 2.6, "Se": 2.16, "O": -1.26}, "charges_of_unlike_sites_e": {"O1": -1.05, "O2": -1.33, "O3": -1.2, "O4": -1.2, "O5": -1.32, "O6": -1.29, "O7": -1.29, "O8": -1.29, "O9": -1.28, "O10": -1.29, "O11": -1.29}, "mean_basin_volumes_Å3": {"Al": 3.2, "Se": 15.5, "O": 14.2}}, "structure": {"cell": {"a": 6.903, "b": 7.195, "c": 9.245, "beta": 99.07}, "sites": [["Al", "2a", 0, 0.2393, 0], ["Al", "2a", 0.3867, 0.254, 0.2319], ["Se", "2a", 0.0221, 0.4078, 0.7069], ["Se", "2a", 0.3152, 0.1232, 0.5393], ["Se", "2a", 0.5665, 0.3951, 0.941], ["Se", "2a", 0.8159, 0.1036, 0.2855], ["O", "2a", 0.1022, 0.2484, 0.5793], ["O", "2a", 0.1391, 0.3917, 0.1614], ["O", "2a", 0.156, 0.3643, 0.8697], ["O", "2a", 0.2409, 0.1217, 0.3598], ["O", "2a", 0.2406, 0.0998, 0.074], ["O", "2a", 0.4928, 0.3848, 0.3968], ["O", "2a", 0.5246, 0.3988, 0.1173], ["O", "2a", 0.57, 0.064, 0.261], ["O", "2a", 0.8151, 0.4325, 0.9654], ["O", "2a", 0.852, 0.1004, 0.1083], ["O", "2a", 0.8923, 0.1152, 0.8323]], "relaxed_in": "r²SCAN", "starting_structure": "a guess, made by putting other elements into another crystal's structure, and relaxing or resizing it with learned potentials"}, "ground_state": {"method": "r²SCAN", "program": "our DFT code", "energy_above_hull_meV_per_atom": 0, "magnetic_order": "none"}, "run_times": {"this_property": ["Our DFT code, r²SCAN single point with Bader charges (34 atoms, 90 k-points): 34 s on 16 vCPUs (AMD EPYC)."]}}